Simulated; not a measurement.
{"series": "Diffusion of Si along grain boundaries of Rh (fcc)", "what_changes": "the boundary", "about": "These values are gathered from the members' own records, and the series may have further members that aren't given here. A pair of members is compared in the methods that have both. The methods disagree on it if two put it in opposite orders, each by more than any stated margin, and it's otherwise too close to tell if one is within that margin. Signs are counted likewise. A percentage is null where the mean size is within the margin. Agreement between methods doesn't show that they're right.", "quantities": [{"quantity": "activation energy in the easiest direction, in eV", "methods_and_checks": ["r²SCAN forms and saddles in the DFT code, from a learned potential's search, with the other methods as single points on those structures, scaled to their own lattices. They're at 0 K, with one defect in a small periodic cell. Each activation energy counts from the lowest state in its own cell, so a boundary that binds the mover can have a higher one than the crystal and still carry more. H, B, C, N and O were made to travel only as interstitials. This sort missed its lab check, of activation energies in metals. Differences between guests in one metal were off by 0.41 eV, or 148% of their measured size. Differences between metals' self-diffusion were off by 0.50 eV, or 54% of their measured size. Most guests' measurements are of the triple product, which includes segregation, and were compared with the route's top over the guest in the perfect crystal. The median of three of our higher-energy boundaries stood for a polycrystal. Each was taken in its easiest direction, though a real polycrystal needs the harder ones too."], "members": [{"member": "Σ3 (111)[1-10] symmetric tilt boundary", "r²SCAN": 2.59, "PBEsol": 3.01, "RPBE": 2.4}, {"member": "Σ11 (113)[1-10] symmetric tilt boundary", "r²SCAN": 2.59, "PBEsol": 2.83, "RPBE": 2.4}, {"member": "Σ3 (112)[1-10] symmetric tilt boundary", "r²SCAN": 1.78, "PBEsol": 1.94, "RPBE": 1.55}, {"member": "Σ9 (221)[1-10] symmetric tilt boundary", "r²SCAN": 0.87, "PBEsol": 1.02, "RPBE": 0.76}, {"member": "Σ5 (001) twist boundary", "r²SCAN": 1.73, "PBEsol": 1.95, "RPBE": 1.57}, {"member": "Σ9 (114)[1-10] symmetric tilt boundary", "r²SCAN": 1.98, "PBEsol": 2.33, "RPBE": 1.82}, {"member": "Σ7 (321)[-111] symmetric tilt boundary", "r²SCAN": 2.13, "PBEsol": 2.25, "RPBE": 1.94}, {"member": "Σ5 (210)[001] symmetric tilt boundary", "note": "For Si in place of Rh, with one Rh vacancy, at the boundary: in this narrow cell it can travel through its periodic image, by a closed row of displaced atoms or by leaving a part of itself behind, which is no lone defect's route. Such forms, and the hops whose proposed paths do so, were set aside. ", "r²SCAN": 1.48, "PBEsol": 1.59, "RPBE": 1.33}, {"member": "Σ5 (310)[001] symmetric tilt boundary", "r²SCAN": 1.44, "PBEsol": 1.54, "RPBE": 1.34}], "agreement": {"margin": 0.05, "all methods": {"on_each_member's_sign": {"agree": 9, "disagree": 0}, "on_each_pair's_order": {"agree": 32, "disagree": 1, "too_close_to_tell": 3}}, "PBEsol against r²SCAN": {"on_each_member's_sign": {"agree": 9, "disagree": 0}, "on_each_pair's_order": {"agree": 32, "disagree": 1, "too_close_to_tell": 3}, "mean_difference": 0.208, "mean_absolute_difference_as_percent_of_the_mean_size": 11.3, "mean_absolute_difference_in_changes_between_members_as_percent_of_their_mean_size": 19.4}, "RPBE against r²SCAN": {"on_each_member's_sign": {"agree": 9, "disagree": 0}, "on_each_pair's_order": {"agree": 33, "disagree": 0, "too_close_to_tell": 3}, "mean_difference": -0.164, "mean_absolute_difference_as_percent_of_the_mean_size": 8.9, "mean_absolute_difference_in_changes_between_members_as_percent_of_their_mean_size": 7.3}}}, {"quantity": "segregation energy of the lowest state, in eV (negative where it's bound)", "methods_and_checks": ["r²SCAN forms and saddles in the DFT code, from a learned potential's search, with the other methods as single points on those structures, scaled to their own lattices. They're at 0 K, with one defect in a small periodic cell. Each activation energy counts from the lowest state in its own cell, so a boundary that binds the mover can have a higher one than the crystal and still carry more. H, B, C, N and O were made to travel only as interstitials. This sort missed its lab check, of activation energies in metals. Differences between guests in one metal were off by 0.41 eV, or 148% of their measured size. Differences between metals' self-diffusion were off by 0.50 eV, or 54% of their measured size. Most guests' measurements are of the triple product, which includes segregation, and were compared with the route's top over the guest in the perfect crystal. The median of three of our higher-energy boundaries stood for a polycrystal. Each was taken in its easiest direction, though a real polycrystal needs the harder ones too."], "members": [{"member": "Σ3 (111)[1-10] symmetric tilt boundary", "r²SCAN": -0.07, "PBEsol": -0.07, "RPBE": -0.06}, {"member": "Σ11 (113)[1-10] symmetric tilt boundary", "r²SCAN": -0.29, "PBEsol": -0.31, "RPBE": -0.29}, {"member": "Σ3 (112)[1-10] symmetric tilt boundary", "r²SCAN": -0.41, "PBEsol": -0.42, "RPBE": -0.4}, {"member": "Σ9 (221)[1-10] symmetric tilt boundary", "r²SCAN": -0.55, "PBEsol": -0.56, "RPBE": -0.54}, {"member": "Σ5 (001) twist boundary", "r²SCAN": -0.56, "PBEsol": -0.57, "RPBE": -0.54}, {"member": "Σ9 (114)[1-10] symmetric tilt boundary", "r²SCAN": -0.41, "PBEsol": -0.42, "RPBE": -0.4}, {"member": "Σ7 (321)[-111] symmetric tilt boundary", "r²SCAN": -0.86, "PBEsol": -0.89, "RPBE": -0.84}, {"member": "Σ5 (210)[001] symmetric tilt boundary", "note": "For Si in place of Rh, with one Rh vacancy, at the boundary: in this narrow cell it can travel through its periodic image, by a closed row of displaced atoms or by leaving a part of itself behind, which is no lone defect's route. Such forms, and the hops whose proposed paths do so, were set aside. ", "r²SCAN": -0.91, "PBEsol": -0.95, "RPBE": -0.88}, {"member": "Σ5 (310)[001] symmetric tilt boundary", "r²SCAN": -0.67, "PBEsol": -0.7, "RPBE": -0.67}], "agreement": {"margin": 0.05, "all methods": {"on_each_member's_sign": {"agree": 9, "disagree": 0}, "on_each_pair's_order": {"agree": 33, "disagree": 0, "too_close_to_tell": 3}}, "PBEsol against r²SCAN": {"on_each_member's_sign": {"agree": 9, "disagree": 0}, "on_each_pair's_order": {"agree": 33, "disagree": 0, "too_close_to_tell": 3}, "mean_difference": -0.0178, "mean_absolute_difference_as_percent_of_the_mean_size": 3.4, "mean_absolute_difference_in_changes_between_members_as_percent_of_their_mean_size": 4.7}, "RPBE against r²SCAN": {"on_each_member's_sign": {"agree": 9, "disagree": 0}, "on_each_pair's_order": {"agree": 33, "disagree": 0, "too_close_to_tell": 3}, "mean_difference": 0.0122, "mean_absolute_difference_as_percent_of_the_mean_size": 2.3, "mean_absolute_difference_in_changes_between_members_as_percent_of_their_mean_size": 3.5}}}, {"quantity": "activation energy in the easiest direction less the perfect crystal's, in eV", "methods_and_checks": ["r²SCAN forms and saddles in the DFT code, from a learned potential's search, with the other methods as single points on those structures, scaled to their own lattices. They're at 0 K, with one defect in a small periodic cell. Each activation energy counts from the lowest state in its own cell, so a boundary that binds the mover can have a higher one than the crystal and still carry more. H, B, C, N and O were made to travel only as interstitials. This sort missed its lab check, of activation energies in metals. Differences between guests in one metal were off by 0.41 eV, or 148% of their measured size. Differences between metals' self-diffusion were off by 0.50 eV, or 54% of their measured size. Most guests' measurements are of the triple product, which includes segregation, and were compared with the route's top over the guest in the perfect crystal. The median of three of our higher-energy boundaries stood for a polycrystal. Each was taken in its easiest direction, though a real polycrystal needs the harder ones too."], "members": [{"member": "Σ3 (111)[1-10] symmetric tilt boundary", "r²SCAN": -0.26, "PBEsol": -0.23, "RPBE": -0.21}, {"member": "Σ11 (113)[1-10] symmetric tilt boundary", "r²SCAN": -0.27, "PBEsol": -0.41, "RPBE": -0.21}, {"member": "Σ3 (112)[1-10] symmetric tilt boundary", "r²SCAN": -1.08, "PBEsol": -1.3, "RPBE": -1.07}, {"member": "Σ9 (221)[1-10] symmetric tilt boundary", "r²SCAN": -1.99, "PBEsol": -2.22, "RPBE": -1.85}, {"member": "Σ5 (001) twist boundary", "r²SCAN": -1.12, "PBEsol": -1.29, "RPBE": -1.04}, {"member": "Σ9 (114)[1-10] symmetric tilt boundary", "r²SCAN": -0.88, "PBEsol": -0.91, "RPBE": -0.79}, {"member": "Σ7 (321)[-111] symmetric tilt boundary", "r²SCAN": -0.73, "PBEsol": -0.99, "RPBE": -0.68}, {"member": "Σ5 (210)[001] symmetric tilt boundary", "note": "For Si in place of Rh, with one Rh vacancy, at the boundary: in this narrow cell it can travel through its periodic image, by a closed row of displaced atoms or by leaving a part of itself behind, which is no lone defect's route. Such forms, and the hops whose proposed paths do so, were set aside. ", "r²SCAN": -1.38, "PBEsol": -1.65, "RPBE": -1.29}, {"member": "Σ5 (310)[001] symmetric tilt boundary", "r²SCAN": -1.41, "PBEsol": -1.7, "RPBE": -1.28}], "agreement": {"margin": 0.05, "all methods": {"on_each_member's_sign": {"agree": 9, "disagree": 0}, "on_each_pair's_order": {"agree": 32, "disagree": 1, "too_close_to_tell": 3}}, "PBEsol against r²SCAN": {"on_each_member's_sign": {"agree": 9, "disagree": 0}, "on_each_pair's_order": {"agree": 32, "disagree": 1, "too_close_to_tell": 3}, "mean_difference": -0.176, "mean_absolute_difference_as_percent_of_the_mean_size": 18.0, "mean_absolute_difference_in_changes_between_members_as_percent_of_their_mean_size": 19.4}, "RPBE against r²SCAN": {"on_each_member's_sign": {"agree": 9, "disagree": 0}, "on_each_pair's_order": {"agree": 33, "disagree": 0, "too_close_to_tell": 3}, "mean_difference": 0.0778, "mean_absolute_difference_as_percent_of_the_mean_size": 7.7, "mean_absolute_difference_in_changes_between_members_as_percent_of_their_mean_size": 7.3}}}, {"quantity": "activation energy of that mover's dilute flux in the easiest direction less the perfect crystal's, in eV (with the segregation energy counted)", "methods_and_checks": ["r²SCAN forms and saddles in the DFT code, from a learned potential's search, with the other methods as single points on those structures, scaled to their own lattices. They're at 0 K, with one defect in a small periodic cell. Each activation energy counts from the lowest state in its own cell, so a boundary that binds the mover can have a higher one than the crystal and still carry more. H, B, C, N and O were made to travel only as interstitials. This sort missed its lab check, of activation energies in metals. Differences between guests in one metal were off by 0.41 eV, or 148% of their measured size. Differences between metals' self-diffusion were off by 0.50 eV, or 54% of their measured size. Most guests' measurements are of the triple product, which includes segregation, and were compared with the route's top over the guest in the perfect crystal. The median of three of our higher-energy boundaries stood for a polycrystal. Each was taken in its easiest direction, though a real polycrystal needs the harder ones too."], "members": [{"member": "Σ3 (111)[1-10] symmetric tilt boundary", "r²SCAN": -0.33, "PBEsol": -0.3, "RPBE": -0.27}, {"member": "Σ11 (113)[1-10] symmetric tilt boundary", "r²SCAN": -0.56, "PBEsol": -0.72, "RPBE": -0.5}, {"member": "Σ3 (112)[1-10] symmetric tilt boundary", "r²SCAN": -1.49, "PBEsol": -1.72, "RPBE": -1.47}, {"member": "Σ9 (221)[1-10] symmetric tilt boundary", "r²SCAN": -2.54, "PBEsol": -2.78, "RPBE": -2.4}, {"member": "Σ5 (001) twist boundary", "r²SCAN": -1.68, "PBEsol": -1.86, "RPBE": -1.59}, {"member": "Σ9 (114)[1-10] symmetric tilt boundary", "r²SCAN": -1.28, "PBEsol": -1.33, "RPBE": -1.19}, {"member": "Σ7 (321)[-111] symmetric tilt boundary", "r²SCAN": -1.58, "PBEsol": -1.88, "RPBE": -1.52}, {"member": "Σ5 (210)[001] symmetric tilt boundary", "note": "For Si in place of Rh, with one Rh vacancy, at the boundary: in this narrow cell it can travel through its periodic image, by a closed row of displaced atoms or by leaving a part of itself behind, which is no lone defect's route. Such forms, and the hops whose proposed paths do so, were set aside. ", "r²SCAN": -2.29, "PBEsol": -2.6, "RPBE": -2.17}, {"member": "Σ5 (310)[001] symmetric tilt boundary", "r²SCAN": -2.08, "PBEsol": -2.4, "RPBE": -1.95}], "agreement": {"margin": 0.05, "all methods": {"on_each_member's_sign": {"agree": 9, "disagree": 0}, "on_each_pair's_order": {"agree": 34, "disagree": 0, "too_close_to_tell": 2}}, "PBEsol against r²SCAN": {"on_each_member's_sign": {"agree": 9, "disagree": 0}, "on_each_pair's_order": {"agree": 35, "disagree": 0, "too_close_to_tell": 1}, "mean_difference": -0.196, "mean_absolute_difference_as_percent_of_the_mean_size": 13.2, "mean_absolute_difference_in_changes_between_members_as_percent_of_their_mean_size": 15.9}, "RPBE against r²SCAN": {"on_each_member's_sign": {"agree": 9, "disagree": 0}, "on_each_pair's_order": {"agree": 35, "disagree": 0, "too_close_to_tell": 1}, "mean_difference": 0.0856, "mean_absolute_difference_as_percent_of_the_mean_size": 5.6, "mean_absolute_difference_in_changes_between_members_as_percent_of_their_mean_size": 5.3}}}]}